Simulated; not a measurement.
{"series": "The (110) films of ScAl (CsCl type)", "what_changes": "the thickness", "about": "These values are gathered from the members' own records, and the series may have further members that aren't given here. A pair of members is compared in the methods that have both. The methods disagree on it if two put it in opposite orders, each by more than any stated margin, and it's otherwise too close to tell if one is within that margin. Signs are counted likewise. A percentage is null where the mean size is within the margin. Agreement between methods doesn't show that they're right.", "quantities": [{"quantity": "the ballistic conductance per area along [001], in 1/(fΩ m²)", "methods_and_checks": ["Plane-wave DFT in VASP, for perfect, free-standing cuts through the crystal, relaxed in r²SCAN in their shortest repeat, and scaled to each other method's lattice. Sizes are nominal. The ballistic conductance counts the open channels at 300 K, and isn't a resistivity. It hasn't been checked against measurements."], "members": [{"member": "0.24 nm, of AlSc", "note": "The density hadn't fully settled in the relaxation's last step, so the structure and the moments that are listed with it are less sure. It has moments in r²SCAN, unlike the bulk in these runs. r²SCAN tends to overestimate a metal's moments, so they may be too large or spurious.", "r²SCAN": 1.3, "PBEsol": 1.44, "RPBE": 1.32}, {"member": "0.48 nm, of Al2Sc2", "r²SCAN": 0.596, "PBEsol": 0.614, "RPBE": 0.599}, {"member": "0.72 nm, of Al3Sc3", "r²SCAN": 0.68, "PBEsol": 0.702, "RPBE": 0.678}, {"member": "0.95 nm, of Al4Sc4", "r²SCAN": 0.432, "PBEsol": 0.431, "RPBE": 0.435}, {"member": "1.19 nm, of Al5Sc5", "r²SCAN": 0.404, "PBEsol": 0.423, "RPBE": 0.409}, {"member": "1.43 nm, of Al6Sc6", "r²SCAN": 0.367, "PBEsol": 0.373, "RPBE": 0.367}, {"member": "1.91 nm, of Al8Sc8", "r²SCAN": 0.396, "PBEsol": 0.391, "RPBE": 0.397}, {"member": "2.39 nm, of Al10Sc10", "r²SCAN": 0.38, "PBEsol": 0.38, "RPBE": 0.381}, {"member": "3.10 nm, of Al13Sc13", "r²SCAN": 0.391, "PBEsol": 0.388, "RPBE": 0.387}, {"member": "4.06 nm, of Al17Sc17", "r²SCAN": 0.369, "PBEsol": 0.365, "RPBE": 0.369}], "agreement": {"margin": 0.01, "all methods": {"on_each_member's_sign": {"agree": 10, "disagree": 0}, "on_each_pair's_order": {"agree": 39, "disagree": 0, "too_close_to_tell": 6}}, "PBEsol against r²SCAN": {"on_each_member's_sign": {"agree": 10, "disagree": 0}, "on_each_pair's_order": {"agree": 39, "disagree": 0, "too_close_to_tell": 6}, "mean_difference": 0.0192, "mean_absolute_difference_as_percent_of_the_mean_size": 4.1, "mean_absolute_difference_in_changes_between_members_as_percent_of_their_mean_size": 14.1}, "RPBE against r²SCAN": {"on_each_member's_sign": {"agree": 10, "disagree": 0}, "on_each_pair's_order": {"agree": 41, "disagree": 0, "too_close_to_tell": 4}, "mean_difference": 0.0027, "mean_absolute_difference_as_percent_of_the_mean_size": 0.7, "mean_absolute_difference_in_changes_between_members_as_percent_of_their_mean_size": 2.5}}}, {"quantity": "the ballistic conductance per area along [1-10], in 1/(fΩ m²)", "methods_and_checks": ["Plane-wave DFT in VASP, for perfect, free-standing cuts through the crystal, relaxed in r²SCAN in their shortest repeat, and scaled to each other method's lattice. Sizes are nominal. The ballistic conductance counts the open channels at 300 K, and isn't a resistivity. It hasn't been checked against measurements."], "members": [{"member": "0.24 nm, of AlSc", "note": "The density hadn't fully settled in the relaxation's last step, so the structure and the moments that are listed with it are less sure. It has moments in r²SCAN, unlike the bulk in these runs. r²SCAN tends to overestimate a metal's moments, so they may be too large or spurious.", "r²SCAN": 0.635, "PBEsol": 0.637, "RPBE": 0.588}, {"member": "0.48 nm, of Al2Sc2", "r²SCAN": 0.767, "PBEsol": 0.739, "RPBE": 0.749}, {"member": "0.72 nm, of Al3Sc3", "r²SCAN": 0.624, "PBEsol": 0.585, "RPBE": 0.606}, {"member": "0.95 nm, of Al4Sc4", "r²SCAN": 0.394, "PBEsol": 0.399, "RPBE": 0.401}, {"member": "1.19 nm, of Al5Sc5", "r²SCAN": 0.362, "PBEsol": 0.365, "RPBE": 0.359}, {"member": "1.43 nm, of Al6Sc6", "r²SCAN": 0.356, "PBEsol": 0.357, "RPBE": 0.351}, {"member": "1.91 nm, of Al8Sc8", "r²SCAN": 0.392, "PBEsol": 0.384, "RPBE": 0.387}, {"member": "2.39 nm, of Al10Sc10", "r²SCAN": 0.374, "PBEsol": 0.37, "RPBE": 0.371}, {"member": "3.10 nm, of Al13Sc13", "r²SCAN": 0.382, "PBEsol": 0.377, "RPBE": 0.373}, {"member": "4.06 nm, of Al17Sc17", "r²SCAN": 0.36, "PBEsol": 0.356, "RPBE": 0.358}], "agreement": {"margin": 0.01, "all methods": {"on_each_member's_sign": {"agree": 10, "disagree": 0}, "on_each_pair's_order": {"agree": 37, "disagree": 1, "too_close_to_tell": 7}}, "PBEsol against r²SCAN": {"on_each_member's_sign": {"agree": 10, "disagree": 0}, "on_each_pair's_order": {"agree": 38, "disagree": 0, "too_close_to_tell": 7}, "mean_difference": -0.0077, "mean_absolute_difference_as_percent_of_the_mean_size": 2.1, "mean_absolute_difference_in_changes_between_members_as_percent_of_their_mean_size": 9.7}, "RPBE against r²SCAN": {"on_each_member's_sign": {"agree": 10, "disagree": 0}, "on_each_pair's_order": {"agree": 38, "disagree": 1, "too_close_to_tell": 6}, "mean_difference": -0.0103, "mean_absolute_difference_as_percent_of_the_mean_size": 2.5, "mean_absolute_difference_in_changes_between_members_as_percent_of_their_mean_size": 9.9}}}, {"quantity": "the excess energy over the bulk and any surplus element, for the nominal surface, as a mean of both faces, in J/m²", "methods_and_checks": ["Plane-wave DFT in VASP, for perfect, free-standing cuts through the crystal, relaxed in r²SCAN in their shortest repeat, and scaled to each other method's lattice. Sizes are nominal. The ballistic conductance counts the open channels at 300 K, and isn't a resistivity. It hasn't been checked against measurements."], "members": [{"member": "0.24 nm, of AlSc", "note": "The density hadn't fully settled in the relaxation's last step, so the structure and the moments that are listed with it are less sure. It has moments in r²SCAN, unlike the bulk in these runs. r²SCAN tends to overestimate a metal's moments, so they may be too large or spurious.", "r²SCAN": 1.39, "PBEsol": 1.48, "RPBE": 1.2}, {"member": "0.48 nm, of Al2Sc2", "r²SCAN": 1.32, "PBEsol": 1.4, "RPBE": 1.14}, {"member": "0.72 nm, of Al3Sc3", "r²SCAN": 1.45, "PBEsol": 1.53, "RPBE": 1.22}, {"member": "0.95 nm, of Al4Sc4", "r²SCAN": 1.35, "PBEsol": 1.43, "RPBE": 1.15}, {"member": "1.19 nm, of Al5Sc5", "r²SCAN": 1.39, "PBEsol": 1.47, "RPBE": 1.17}, {"member": "1.43 nm, of Al6Sc6", "r²SCAN": 1.35, "PBEsol": 1.44, "RPBE": 1.15}, {"member": "1.91 nm, of Al8Sc8", "r²SCAN": 1.36, "PBEsol": 1.44, "RPBE": 1.15}, {"member": "2.39 nm, of Al10Sc10", "r²SCAN": 1.36, "PBEsol": 1.45, "RPBE": 1.16}, {"member": "3.10 nm, of Al13Sc13", "r²SCAN": 1.37, "PBEsol": 1.45, "RPBE": 1.16}, {"member": "4.06 nm, of Al17Sc17", "r²SCAN": 1.35, "PBEsol": 1.44, "RPBE": 1.14}], "agreement": {"margin": 0.03, "all methods": {"on_each_member's_sign": {"agree": 10, "disagree": 0}, "on_each_pair's_order": {"agree": 12, "disagree": 0, "too_close_to_tell": 33}}, "PBEsol against r²SCAN": {"on_each_member's_sign": {"agree": 10, "disagree": 0}, "on_each_pair's_order": {"agree": 18, "disagree": 0, "too_close_to_tell": 27}, "mean_difference": 0.084, "mean_absolute_difference_as_percent_of_the_mean_size": 6.1, "mean_absolute_difference_in_changes_between_members_as_percent_of_their_mean_size": 14.0}, "RPBE against r²SCAN": {"on_each_member's_sign": {"agree": 10, "disagree": 0}, "on_each_pair's_order": {"agree": 12, "disagree": 0, "too_close_to_tell": 33}, "mean_difference": -0.205, "mean_absolute_difference_as_percent_of_the_mean_size": 15.0, "mean_absolute_difference_in_changes_between_members_as_percent_of_their_mean_size": 43.9}}}]}